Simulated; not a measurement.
{"formula": "FePTe", "space_group": "P2_1/c", "property": "electric field gradients and quadrupole couplings", "method": {"name": "r²SCAN", "program": "dft", "known_error": "In our tests on 74 crystals, 83 quadrupole couplings of various elements lay typically 10% from the measured ones, and within 25% four times in five, though small ones can be far off."}, "notes": ["The gradients are for atoms at rest. Vzz is the tensor's principal value of largest size.", "Spin–orbit coupling is left out, which can move the gradients at and beside Te. In our tests it moved some heavy elements' by next to nothing, and Bi's in Bi₂Se₃ by over half."], "caution": "Some of these results are doubtful; see the notes after them.", "structure": {"cell": {"a": 6.048, "b": 5.938, "c": 6.032, "beta": 113.32}, "sites": [["Fe", "4e", 0.2956, 0.0172, 0.2959], ["P", "4e", 0.361, 0.1459, 0.6624], ["Te", "4e", 0.1563, 0.6246, 0.3602]], "relaxed_in": "r²SCAN", "starting_structure": "a guess, made by putting other elements into a known structure and scaling its cell"}, "values": {"sites": {"Fe": {"Vzz_1e21_V_per_m2": 4.02, "asymmetry": 0.74, "Vzz_axis": "at 47° to its shortest bond (to P)"}, "P": {"Vzz_1e21_V_per_m2": -8.62, "asymmetry": 0.85}, "Te": {"Vzz_1e21_V_per_m2": 13.8, "asymmetry": 0.53}}}, "ground_state": {"method": "r²SCAN", "program": "dft", "energy_above_hull_meV_per_atom": 74, "magnetic_order": "none"}, "notes_on_the_results": {"notes": ["By Löwdin's projections, Fe's d orbitals hold 7.10 electrons, and dxy + dx²−y² − (dxz + dyz)/2 − dz² is +0.11, with z along the axis of Vzz. These counts move charge from anions to cations, so they compare only between sites with like neighbours, and to about 0.03 electron. A positive imbalance makes Vzz more positive, but uneven p orbitals, which aren't counted, often outweigh it.", "Where the asymmetry is near 1, Vzz's sign and axis say little.", "The remaining notes are on the crystal's structure and ground state.", "The crystal's relaxation moved far from the starting structure.", "Without spin–orbit coupling, a narrow gap in r²SCAN of a compound of Sb, Te, Hg or Tl can be too wide as well as too narrow."]}, "run_times": {"this_property": ["r²SCAN single point with electric field gradients (12 atoms, 192 k-points): 26 s on 4 vCPUs (AMD EPYC).", "r²SCAN single point (12 atoms, 192 k-points): 35 s on 4 vCPUs (AMD EPYC).", "Together these used 4.1 vCPU-minutes."]}}